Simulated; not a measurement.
{"material": "Pnma Ru₄Si₃(001) on Cmc2₁ Bi₂GeO₅(110)", "family": "metals on semiconductors and insulators", "design": {"substrate": "Bi2GeO5", "film": "Ru4Si3", "fit": 1}, "method": "One abrupt interface between two stoichiometric slabs in vacuum, at 0 K, with the film strained to the substrate. Indices are on the axes of each space group's standard setting. Each crystal was relaxed beforehand in r²SCAN+rVV10 in VASP. The learned potential PET-MAD ranked its faces and endings, and with D3 chose the arrangement, and but for magnetic metals and some other magnets set the film's thinning and inner displacements and each slab's far face, which DFT holds as they are. r²SCAN+rVV10 in our DFT code (PAW, 480 eV, dipole correction) relaxed up to 6 Å on each side of the interface, and the same atoms of each slab alone, for up to three pairs of endings. The values are those of the pair with the highest work of separation less the cost of its two cuts, which is the potential's less what the bare slabs gain in DFT. Band edges are those of the unstrained bulk crystals in HSE06, plus any spin–orbit shift, lined up by the atoms' potentials in each slab's middle, and followed to the interface along any field there. The spin–orbit shifts of Bi₂GeO₅ are HSE06's own, on that build. They're how far the whole zone's edges move, against the mean potential, when the coupling is turned on.", "check_against_measurements": {"summary": "The barriers were compared with published measurements on 249 pairs, whatever face was measured and with a pair's two barriers related by its measured gap, and were 0.45 eV off for electrons and 0.53 for holes (root mean square), with the largest misses on wide gaps. Their differences between two substrates under one metal beat predicting none, though for electrons only narrowly without the gaps of over 5 eV, but those between two metals on one substrate didn't: they were 0.44 eV off against 0.38, though 70% of those measured at 0.2 eV or more had the right sign. The works were compared with those of 62 pairs, mostly from liquid drops on ceramics or glass and then raised by 28% (the median by which the solid metals' calculated surface energies exceed their liquids' measured surface tensions), and were 0.76 J/m² too high on average, most of all on nitrides, SiC and diamond, and their differences were worse than predicting none (1.04 against 0.54 J/m²). The dipole is unchecked. Where two metals' barriers were calculated to differ by 0.65 eV or more, the measured difference was typically a third of that, so a ranking of metals is the calculation's, and may not hold in real contacts. The 25 electron barriers that were calculated at 0.6 eV or less, with 1.5 eV or more for holes, were 0.5 eV too low on average. About a fifth of the library was added after this comparison: most of its magnets, ordered alloys and semimetals, every crystal of over 24 atoms, and those with Pr, Nd or a noble gas. Eleven electron barriers with those metals, seven of them Cr's, were then 0.77 eV off, or 0.43 without Cr on BN, which was 2.2 eV too low. Three more were stopped unfinished.", "properties": {"electron barrier": {"bar": "missed, with an error in a change of substrate of 0.63 eV, against a bar of 0.40 and 1.31 for predicting no change", "least_change_taken_as_resolved": "0.65 eV"}, "hole barrier": {"bar": "missed, with an error in a change of substrate of 0.80 eV, against a bar of 0.40 and 1.71 for predicting no change", "least_change_taken_as_resolved": "0.8 eV"}}, "failed": {"a barrier's change between two metals on one substrate": "an error of 0.44 eV, against a bar of 0.40 and 0.38 for predicting no change", "work of separation": "an error in a change of 1.04 J/m², against a bar of 0.45 and 0.54 for predicting no change"}}, "known_limit": "Against measurements of liquid metals on crystals with a gap, this method's works of separation did worse than predicting no change. They are those of ideal, clean faces, and can be many times the measured ones, above all on diamond, SiC and nitrides. Our DFT code often warns that a k-mesh, which is shifted off Γ, lacks the crystal's symmetry. For 107 bulk crystals with that warning, the HSE06 gaps were within 0.1 eV of VASP's. Its effect on the slabs is untested.", "warnings": ["Only those faces of Ru₄Si₃ that have small cells were tried, so it may have one of lower energy.", "Nothing tests how far the two crystals would react in time, or whether this interface could be grown. Other faces, endings or oxygen contents can give very different values."], "caution": "Some of these results are doubtful; see the notes after them.", "substrate": {"formula": "Bi2GeO5", "space_group": "Cmc2_1", "lattice_lengths_A": [15.671, 5.484, 5.356], "face": "(110)", "cells_in_the_ending": 1, "outer_planes_before_relaxing": "BiO, O₃ at 1.0 Å, Ge at 1.3 Å, BiO at 1.8 Å", "on_the_relaxed_bare_face": "each element's outermost atom lies at a depth of 0.0 Å for Bi, 0.4 Å for O and 1.7 Å for Ge", "hse06_gap_eV": 3.43, "r2scan_rvv10_gap_without_spin_orbit_coupling_eV": 2.92, "spin_orbit_coupling_included": true, "bare_ionisation_energy_eV": 6.01, "bare_electron_affinity_eV": 2.58}, "film": {"formula": "Ru4Si3", "space_group": "Pnma", "lattice_lengths_A": [5.172, 4.007, 17.111], "face": "(001)", "cells_in_the_ending": 1, "outer_planes_before_relaxing": "RuSi, Ru at 1.0 Å, Si at 1.5 Å, Ru at 2.3 Å", "on_the_relaxed_bare_face": "each element's outermost atom lies at a depth of 0.0 Å for Si and 0.1 Å for Ru", "note": "The lattice lengths are the unstrained crystal's, and the bare levels the strained film's.", "bare_work_function_eV": 4.6}, "fit": "2 cells of Ru₄Si₃(001) on 1 of Bi₂GeO₅(110), with [100] along [001], in 44.5 Å² and 120 atoms; the film is strained by +3.6% and +3.5% in the plane and −3.3% along its normal", "values": {"electron_barrier_eV": 0.33, "hole_barrier_eV": 3.11, "work_of_separation_J_per_m2": 1.87, "shortest_distance_across_A": 1.68, "interface_dipole_eV": 1.7}, "standard_errors": {}, "definitions": {"electron_barrier_eV": "The substrate's conduction edge less the Fermi level.", "hole_barrier_eV": "The Fermi level less the substrate's valence edge.", "work_of_separation_J_per_m2": "The energy to part the interface into two relaxed slabs, with the film still strained.", "shortest_distance_across_A": "The shortest distance between an atom of the substrate and one of the film.", "interface_dipole_eV": "How far joining raises the film's levels against the substrate's, from where a common vacuum level puts them."}, "search": ["the learned potential PET-MAD, with D3's dispersion, relaxed 48 placings of 3 pairs of endings, and has a work of separation of 2.02 J/m² for this one", "Bi₂GeO₅ ends, before relaxing and in one cell of its face, in BiO, O₃ at 1.0 Å, Ge at 1.3 Å, BiO at 1.8 Å", "Ru₄Si₃ ends, before relaxing and in one cell of its face, in RuSi, Ru at 1.0 Å, Si at 1.5 Å, Ru at 2.3 Å"], "other_endings": ["in the same DFT with Ru₄Si₃ ending in RuSi, RuSi at 1.1 Å, RuSi at 2.4 Å, which ranks 0.10 J/m² behind: electron barrier 0.66 eV, hole barrier 2.77 eV, dipole +1.39 eV and work of separation 1.76 J/m², with a bare work function of 4.63 eV for Ru₄Si₃ and Si–O nearest across (its joined cell's furthest atom, of O, moved 0.82 Å)", "in the same DFT with Ru₄Si₃ ending in RuSi, RuSi at 1.3 Å, RuSi at 2.4 Å, which ranks 0.11 J/m² behind: electron barrier 0.66 eV, hole barrier 2.78 eV, dipole +1.47 eV and work of separation 1.70 J/m², with a bare work function of 4.70 eV for Ru₄Si₃ and Si–O nearest across (its joined cell's furthest atom, of O, moved 0.78 Å)"], "bonding": "shortest distance across 1.68 Å (Si–O, the film's atom first); contacts within 1.17 times their covalent radii and 0.7 Å of both atoms' shortest: Si–O 4.5 per nm² at 1.68–1.72 Å, Ru–O 4.5 per nm² at 2.17–2.26 Å, Ru–Bi 4.5 per nm² at 2.76–2.86 Å, Si–Bi 2.2 per nm² at 2.87 Å", "structure": {"cell_A": [[5.356, 0.0, 0.0], [0.0, 8.301, 0.0], [0.0, 0.0, 50.4]], "symbols": "Bi O O O O Ge Bi O O Bi Ge O O O O Bi Bi O O O O Ge Bi O O Bi Ge O O O O Bi Bi O O O O Ge Bi O O Bi Ge O O O O Bi Bi O O O O Ge Bi O O Bi Ge O O O O Bi Si Ru Ru Si Si Ru Ru Si Ru Ru Si Ru Ru Si Si Ru Ru Si Si Ru Ru Si Ru Ru Si Ru Ru Si Si Ru Ru Si Si Ru Ru Si Ru Ru Si Ru Ru Si Si Ru Ru Si Si Ru Ru Si Ru Ru Si Ru Ru Si", "substrate_atoms": 64, "positions_from_the_learned_potential_A": [[4.97, 4.07, 6.92], [3.48, 5.55, 7.3], [3.79, 2.5, 7.51], [0.7, 3.33, 8.54], [3.19, 8.28, 8.61], [2.99, 6.58, 8.61], [5.09, 1.25, 8.73], [1.25, 6.26, 8.92], [3.91, 5.92, 10.01], [2.48, 3.51, 10.0], [0.28, 6.04, 10.41], [0.79, 4.55, 11.1], [4.15, 1.88, 10.53], [1.45, 1.79, 10.72], [0.46, 7.4, 11.46], [2.66, 0.08, 11.59], [5.35, 2.53, 12.27], [3.13, 3.69, 12.3], [4.14, 0.83, 13.16], [1.46, 0.8, 13.26], [3.13, 6.56, 13.31], [2.84, 4.87, 13.54], [0.02, 7.51, 13.95], [1.13, 4.69, 14.05], [3.81, 4.37, 14.97], [2.69, 1.54, 15.07], [0.17, 4.19, 15.48], [0.45, 2.5, 15.71], [4.14, 8.26, 15.76], [1.46, 8.22, 15.86], [0.45, 5.37, 16.72], [2.69, 6.51, 16.81], [0.02, 0.73, 17.39], [3.13, 1.88, 17.48], [4.14, 7.32, 18.34], [1.46, 7.29, 18.44], [3.13, 4.75, 18.48], [2.84, 3.06, 18.72], [0.02, 5.7, 19.13], [1.13, 2.88, 19.22], [3.81, 2.55, 20.15], [2.69, 8.03, 20.25], [0.17, 2.38, 20.66], [0.45, 0.69, 20.89], [4.14, 6.45, 20.94], [1.46, 6.41, 21.03], [0.46, 3.51, 21.94], [2.61, 4.66, 21.94], [0.02, 7.22, 22.55], [3.19, 8.3, 22.91], [4.09, 5.5, 23.44], [1.5, 5.35, 23.71], [3.26, 2.91, 23.46], [2.87, 1.32, 23.97], [5.21, 3.9, 24.33], [1.12, 1.26, 24.34], [3.87, 1.22, 25.51], [2.91, 6.38, 25.23], [0.11, 0.42, 25.55], [5.19, 7.09, 25.2], [3.91, 4.75, 26.1], [1.62, 5.66, 27.16], [1.1, 0.61, 26.99], [1.96, 3.12, 27.04], [4.5, 3.16, 43.46], [1.91, 3.16, 43.48], [5.28, 5.24, 42.42], [2.8, 5.23, 42.58], [1.07, 3.16, 41.32], [3.58, 3.16, 41.22], [1.82, 5.23, 40.28], [4.33, 5.23, 40.08], [0.1, 3.16, 39.18], [2.77, 3.16, 38.67], [1.63, 5.23, 37.85], [4.51, 5.23, 37.56], [0.93, 3.15, 36.54], [3.73, 3.16, 36.53], [0.11, 5.22, 35.34], [2.69, 5.23, 35.35], [4.53, 3.15, 34.24], [1.76, 3.17, 34.26], [3.48, 5.21, 33.08], [0.92, 5.26, 33.06], [2.63, 3.15, 32.06], [0.3, 3.17, 31.65], [4.37, 5.05, 30.9], [1.69, 5.27, 30.41], [3.06, 3.22, 29.67], [0.11, 3.19, 29.17], [3.48, 5.17, 28.24], [0.5, 5.47, 28.39], [4.5, 7.31, 43.46], [1.91, 7.31, 43.48], [5.28, 1.08, 42.42], [2.8, 1.08, 42.58], [1.07, 7.31, 41.32], [3.58, 7.31, 41.22], [1.82, 1.08, 40.28], [4.33, 1.08, 40.08], [0.1, 7.31, 39.18], [2.77, 7.31, 38.67], [1.63, 1.08, 37.85], [4.51, 1.08, 37.56], [0.93, 7.3, 36.54], [3.73, 7.31, 36.53], [0.11, 1.07, 35.34], [2.69, 1.08, 35.35], [4.53, 7.3, 34.24], [1.76, 7.32, 34.26], [3.48, 1.09, 33.09], [0.92, 1.06, 33.08], [2.81, 7.31, 32.01], [0.32, 7.32, 31.89], [4.36, 1.29, 30.92], [1.66, 1.01, 30.44], [2.71, 7.28, 29.55], [5.06, 7.3, 29.68], [3.42, 1.16, 28.39], [0.39, 0.91, 28.52]], "relaxed_positions_A": [[4.97, 4.07, 6.92], [3.48, 5.55, 7.3], [3.79, 2.5, 7.51], [0.7, 3.33, 8.54], [3.19, 8.28, 8.61], [2.99, 6.58, 8.61], [5.09, 1.25, 8.73], [1.25, 6.26, 8.92], [3.91, 5.92, 10.01], [2.48, 3.51, 10.0], [0.28, 6.04, 10.41], [0.79, 4.55, 11.1], [4.15, 1.88, 10.53], [1.45, 1.79, 10.72], [0.46, 7.4, 11.46], [2.66, 0.08, 11.59], [5.35, 2.53, 12.27], [3.13, 3.69, 12.3], [4.14, 0.83, 13.16], [1.46, 0.8, 13.26], [3.13, 6.56, 13.31], [2.84, 4.87, 13.54], [0.02, 7.51, 13.95], [1.13, 4.69, 14.05], [3.81, 4.37, 14.97], [2.69, 1.54, 15.07], [0.17, 4.19, 15.48], [0.45, 2.5, 15.71], [4.14, 8.26, 15.76], [1.46, 8.22, 15.86], [0.45, 5.37, 16.72], [2.69, 6.51, 16.81], [0.02, 0.73, 17.39], [3.13, 1.88, 17.48], [4.14, 7.32, 18.34], [1.46, 7.29, 18.44], [3.13, 4.75, 18.48], [2.84, 3.06, 18.72], [0.02, 5.7, 19.13], [1.13, 2.88, 19.22], [3.81, 2.55, 20.15], [2.69, 8.03, 20.25], [0.17, 2.38, 20.66], [0.45, 0.69, 20.89], [4.14, 6.45, 20.94], [1.46, 6.41, 21.03], [0.45, 3.53, 21.92], [2.62, 4.66, 21.94], [0.02, 7.2, 22.57], [3.17, 8.29, 22.85], [4.08, 5.5, 23.43], [1.49, 5.36, 23.69], [3.26, 2.92, 23.42], [2.86, 1.32, 23.92], [5.2, 3.91, 24.35], [1.11, 1.24, 24.29], [3.88, 1.22, 25.43], [2.89, 6.37, 25.24], [0.11, 0.42, 25.53], [5.19, 7.08, 25.16], [3.91, 4.75, 26.09], [1.66, 5.59, 27.17], [1.11, 0.63, 26.94], [2.0, 3.06, 27.07], [4.51, 3.18, 43.52], [1.91, 3.18, 43.53], [5.29, 5.26, 42.48], [2.8, 5.25, 42.64], [1.08, 3.18, 41.38], [3.59, 3.18, 41.28], [1.83, 5.25, 40.34], [4.34, 5.25, 40.14], [0.1, 3.18, 39.24], [2.78, 3.18, 38.73], [1.63, 5.25, 37.91], [4.52, 5.25, 37.62], [0.94, 3.17, 36.6], [3.74, 3.18, 36.58], [0.12, 5.24, 35.4], [2.7, 5.25, 35.41], [4.54, 3.17, 34.3], [1.77, 3.19, 34.32], [3.52, 5.24, 33.14], [0.93, 5.29, 33.12], [2.67, 3.17, 32.12], [0.36, 3.18, 31.67], [4.42, 5.1, 30.96], [1.74, 5.28, 30.46], [3.07, 3.29, 29.73], [0.11, 3.19, 29.22], [3.5, 5.25, 28.25], [0.55, 5.46, 28.42], [4.51, 7.33, 43.52], [1.91, 7.33, 43.53], [5.29, 1.11, 42.48], [2.8, 1.1, 42.64], [1.08, 7.33, 41.38], [3.59, 7.33, 41.28], [1.83, 1.1, 40.34], [4.34, 1.1, 40.14], [0.1, 7.33, 39.24], [2.78, 7.33, 38.73], [1.63, 1.1, 37.91], [4.52, 1.1, 37.62], [0.94, 7.32, 36.6], [3.74, 7.33, 36.58], [0.12, 1.09, 35.4], [2.7, 1.1, 35.41], [4.54, 7.32, 34.3], [1.77, 7.34, 34.32], [3.51, 1.11, 33.16], [0.93, 1.07, 33.15], [2.78, 7.33, 32.07], [0.3, 7.36, 31.92], [4.4, 1.27, 31.0], [1.68, 1.06, 30.49], [2.74, 7.33, 29.59], [5.13, 7.31, 29.66], [3.48, 1.23, 28.5], [0.45, 0.9, 28.5]], "largest_force_eV_per_A": 0.049}, "notes_on_the_results": {"warnings": ["The joined cell has rearranged, moving an atom of O in Bi₂GeO₅ by 1.4 Å, and another search could end elsewhere.", "The comparison with measurements had no search of the whole zone, and took every spin–orbit shift from r²SCAN, so it doesn't test how the edges of Bi₂GeO₅ are found here."]}, "run_times": ["structure search with the learned potential PET-MAD and D3 (120 atoms): 363 s on 16 vCPUs (AMD EPYC).", "r²SCAN+rVV10 potentials and edges of a bulk crystal in our DFT code (16 atoms): 19 s on 16 vCPUs (AMD EPYC).", "HSE06 band edges of a bulk crystal in our DFT code (16 atoms): 34 s on 16 vCPUs (Intel Xeon).", "r²SCAN+rVV10 relaxation of a slab in our DFT code, 7 runs (56 to 120 atoms): 63 to 498 s each on 16 vCPUs (AMD EPYC, Intel Xeon).", "r²SCAN+rVV10 single point of a slab in our DFT code, 7 runs (56 to 120 atoms): 47 to 311 s each on 16 vCPUs (AMD EPYC).", "HSE06 band edges of Bi₂GeO₅, at listed points and over the zone, in our DFT code (16 atoms): 24 s on 16 vCPUs (Intel Xeon).", "HSE06 band edges of Bi₂GeO₅ over the zone, without and with spin–orbit coupling, each started from r²SCAN, in our DFT code (16 atoms): 368 s on 16 vCPUs (Intel Xeon)."]}